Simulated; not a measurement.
{"series": "Adsorption of MoO2Cl2 on monoclinic HfO₂(-111)", "what_changes": "how the surface is ended", "about": "These values are gathered from the members' own records, and the series may have further members that aren't given here. A pair of members is compared in the methods that have both. The methods disagree on it if two put it in opposite orders, each by more than any stated margin, and it's otherwise too close to tell if one is within that margin. Signs are counted likewise. A percentage is null where the mean size is within the margin. Agreement between methods doesn't show that they're right.", "quantities": [{"quantity": "adsorption energy, in eV", "methods_and_checks": ["Plane-wave PAW DFT, with one adsorbate in a periodic slab's cell. A learned potential proposed the poses, r²SCAN+rVV10 relaxed the best, and the other functionals took its lowest structure, which they relaxed again on metals and left as it was elsewhere, so another form may be lower in them. Each value is for the lowest structure found in which the adsorbate stays whole, counted from the clean slab and the free adsorbate, and is negative for binding. A member that reacted in every start, or in effect in its lowest structure, is missing. Reactions weren't searched for and no barrier was calculated, so a member with no remark on a lower product may be only metastable too. Members can also differ in their cell, as each one's coverage shows, and unlike surfaces in their slab's thickness and in how fully they're ended."], "members": [{"member": "bare monoclinic HfO₂(-111)", "note": "0.8 per nm²; Mo bonded to the surface's O at 1.86 Å; its class is unchecked against measurements", "r²SCAN+rVV10": -3.07, "rev-vdW-DF2": -2.51, "RPBE-D3": -2.04, "HSE06-D3": -3.12, "ωB97M-V": -3.1}, {"member": "chlorinated monoclinic HfO₂(-111), with 2.3 terminal Cl and 6.9 bridging Cl per nm²", "note": "0.8 per nm²; no bond to the surface; its class is unchecked against measurements", "r²SCAN+rVV10": -0.48, "rev-vdW-DF2": -0.38, "RPBE-D3": -0.46, "HSE06-D3": -0.67, "ωB97M-V": -0.52}, {"member": "fluorinated monoclinic HfO₂(-111), with 18.3 F per nm²", "note": "0.8 per nm²; O bonded to the surface's Hf at 2.18 Å, with 1 Hf–F bond of the slab opened; counted from a metastable form of the clean slab; its class is unchecked against measurements", "r²SCAN+rVV10": -1.11, "rev-vdW-DF2": -0.8, "RPBE-D3": -0.65, "HSE06-D3": -1.22, "ωB97M-V": -1.05}, {"member": "hydroxylated monoclinic HfO₂(-111), with 2.3 terminal OH and 2.3 bridging OH per nm²", "note": "0.8 per nm²; O bonded to the surface's Hf at 2.17 Å; its class is unchecked against measurements", "r²SCAN+rVV10": -2.41, "rev-vdW-DF2": -1.9, "RPBE-D3": -1.52, "HSE06-D3": -2.44, "ωB97M-V": -2.41}, {"member": "hydroxylated monoclinic HfO₂(-111), with 2.3 terminal OH, 2.3 bridging OH and 2.3 H₂O per nm²", "note": "0.8 per nm²; O bonded to the surface's Hf at 2.19 Å, hydrogen-bonded, with 1 O–H bond of the slab opened; its class is unchecked against measurements", "r²SCAN+rVV10": -2.31, "rev-vdW-DF2": -1.79, "RPBE-D3": -1.43, "HSE06-D3": -2.26, "ωB97M-V": -2.26}], "agreement": {"margin": 0.05, "all methods": {"on_each_member's_sign": {"agree": 5, "disagree": 0}, "on_each_pair's_order": {"agree": 10, "disagree": 0}}, "rev-vdW-DF2 against r²SCAN+rVV10": {"on_each_member's_sign": {"agree": 5, "disagree": 0}, "on_each_pair's_order": {"agree": 10, "disagree": 0}, "mean_difference": 0.4, "mean_absolute_difference_as_percent_of_the_mean_size": 21.3, "mean_absolute_difference_in_changes_between_members_as_percent_of_their_mean_size": 17.4}, "RPBE-D3 against r²SCAN+rVV10": {"on_each_member's_sign": {"agree": 5, "disagree": 0}, "on_each_pair's_order": {"agree": 10, "disagree": 0}, "mean_difference": 0.656, "mean_absolute_difference_as_percent_of_the_mean_size": 35.0, "mean_absolute_difference_in_changes_between_members_as_percent_of_their_mean_size": 37.8}, "HSE06-D3 against r²SCAN+rVV10": {"on_each_member's_sign": {"agree": 5, "disagree": 0}, "on_each_pair's_order": {"agree": 10, "disagree": 0}, "mean_difference": -0.066, "mean_absolute_difference_as_percent_of_the_mean_size": 4.6, "mean_absolute_difference_in_changes_between_members_as_percent_of_their_mean_size": 8.6}, "ωB97M-V against r²SCAN+rVV10": {"on_each_member's_sign": {"agree": 5, "disagree": 0}, "on_each_pair's_order": {"agree": 10, "disagree": 0}, "mean_difference": 0.008, "mean_absolute_difference_as_percent_of_the_mean_size": 1.9, "mean_absolute_difference_in_changes_between_members_as_percent_of_their_mean_size": 4.3}}}]}